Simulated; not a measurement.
{"series": "Wet etching by F⁻ with NH₄⁺, with 3 further water molecules: Ge(SiH₃)–SiH₃, with H or OH on the centre", "what_changes": "the number of OH groups on the centre", "about": "These values are gathered from the members' own records, and the series may have further members that aren't given here. A pair of members is compared in the methods that have both. The methods disagree on it if two put it in opposite orders, each by more than any stated margin, and it's otherwise too close to tell if one is within that margin. Signs are counted likewise. A percentage is null where the mean size is within the margin. Agreement between methods doesn't show that they're right.", "quantities": [{"quantity": "the free-energy barrier at 25 °C, in kJ/mol, as the largest rise from the separate reactants, their complex or an intermediate", "methods_and_checks": ["Each cluster is a free molecule, whose name gives the bond that breaks after a dash, or as atoms 1 and 2 of its SMILES, and one step's rate isn't a film's etch rate. The functionals' values are def2-TZVPD single points by PySCF 2.15.1, in SMD water unless another continuum is named, on B3LYP-D4's structures, which a learned potential proposed, and with B3LYP-D4's vibrations. Any CCSD(T) is Psi4 1.11's DLPNO, with MP2's correction to the basis limit and ωB97M-V's solvation. The separate reactants are the cluster alone, and the etchant with its waters, each at 1 mol/L but for water, which is pure. Every method's barrier is along the path whose top is the lowest found by ωB97M-V, though it may start from a minimum beside that path, and every method's highest free energy is on that same path, which needn't be the lowest by the other methods. These calculations missed their check against measurements. ωB97M-V's barriers are 13 kJ/mol (17%) off on average for molecules in water, and order 49 of 53 clearly different pairs rightly, but its differences are about as far off as the measured ones are large. Against films' etch rates it's 27 kJ/mol (30%) off for Si, Ge and their compounds, and 44 (54%) too low for metals' oxides. It orders only 24 of 35 clear pairs of films rightly, and wrongly makes nitride faster than silica in dilute HF, and Ge slower than Si in H₂O₂.", "The etchant's parts start together, and the cost of bringing them together from a dilute bath is left out."], "members": [{"member": "GeH₂(SiH₃)–SiH₃", "note": "Direct. Its zero leaves out the coming together of F⁻ and NH₄⁺ from a dilute bath, whose free energy is −6 kJ/mol by ωB97M-V at 1 mol/L, from three waters round each.", "ωB97M-V": 180.8, "PBE0-D3(BJ)": 185.2, "r²SCAN-D4": 186.5, "LC-ωPBE-D3(BJ)": 198.5, "ωB97M-V in C-PCM": 177.7}, {"member": "GeH(SiH₃)(OH)–SiH₃", "note": "Direct. Its zero leaves out the coming together of F⁻ and NH₄⁺ from a dilute bath, whose free energy is −6 kJ/mol by ωB97M-V at 1 mol/L, from three waters round each. Its record lists a doubt.", "ωB97M-V": 147.2, "PBE0-D3(BJ)": 145.6, "r²SCAN-D4": 146.2, "LC-ωPBE-D3(BJ)": 164.4, "ωB97M-V in C-PCM": 137.0}, {"member": "Ge(SiH₃)(OH)₂–SiH₃", "note": "Associative. Its zero leaves out the coming together of F⁻ and NH₄⁺ from a dilute bath, whose free energy is −6 kJ/mol by ωB97M-V at 1 mol/L, from three waters round each.", "ωB97M-V": 147.7, "PBE0-D3(BJ)": 139.8, "r²SCAN-D4": 135.5, "LC-ωPBE-D3(BJ)": 159.1, "ωB97M-V in C-PCM": 135.1}], "agreement": {"margin": 4.0, "all methods": {"on_each_member's_sign": {"agree": 3, "disagree": 0}, "on_each_pair's_order": {"agree": 2, "disagree": 0, "too_close_to_tell": 1}}, "PBE0-D3(BJ) against ωB97M-V": {"on_each_member's_sign": {"agree": 3, "disagree": 0}, "on_each_pair's_order": {"agree": 2, "disagree": 0, "too_close_to_tell": 1}, "mean_difference": -1.7, "mean_absolute_difference_as_percent_of_the_mean_size": 2.9, "mean_absolute_difference_in_changes_between_members_as_percent_of_their_mean_size": 36.6}, "r²SCAN-D4 against ωB97M-V": {"on_each_member's_sign": {"agree": 3, "disagree": 0}, "on_each_pair's_order": {"agree": 2, "disagree": 0, "too_close_to_tell": 1}, "mean_difference": -2.5, "mean_absolute_difference_as_percent_of_the_mean_size": 4.0, "mean_absolute_difference_in_changes_between_members_as_percent_of_their_mean_size": 53.3}, "LC-ωPBE-D3(BJ) against ωB97M-V": {"on_each_member's_sign": {"agree": 3, "disagree": 0}, "on_each_pair's_order": {"agree": 2, "disagree": 0, "too_close_to_tell": 1}, "mean_difference": 15.4, "mean_absolute_difference_as_percent_of_the_mean_size": 9.7, "mean_absolute_difference_in_changes_between_members_as_percent_of_their_mean_size": 18.7}, "ωB97M-V in C-PCM against ωB97M-V": {"on_each_member's_sign": {"agree": 3, "disagree": 0}, "on_each_pair's_order": {"agree": 2, "disagree": 0, "too_close_to_tell": 1}, "mean_difference": -8.63, "mean_absolute_difference_as_percent_of_the_mean_size": 5.4, "mean_absolute_difference_in_changes_between_members_as_percent_of_their_mean_size": 28.3}}}, {"quantity": "the path's highest free energy above the separate reactants at 25 °C, in kJ/mol", "methods_and_checks": ["Each cluster is a free molecule, whose name gives the bond that breaks after a dash, or as atoms 1 and 2 of its SMILES, and one step's rate isn't a film's etch rate. The functionals' values are def2-TZVPD single points by PySCF 2.15.1, in SMD water unless another continuum is named, on B3LYP-D4's structures, which a learned potential proposed, and with B3LYP-D4's vibrations. Any CCSD(T) is Psi4 1.11's DLPNO, with MP2's correction to the basis limit and ωB97M-V's solvation. The separate reactants are the cluster alone, and the etchant with its waters, each at 1 mol/L but for water, which is pure. Every method's barrier is along the path whose top is the lowest found by ωB97M-V, though it may start from a minimum beside that path, and every method's highest free energy is on that same path, which needn't be the lowest by the other methods. These calculations missed their check against measurements. ωB97M-V's barriers are 13 kJ/mol (17%) off on average for molecules in water, and order 49 of 53 clearly different pairs rightly, but its differences are about as far off as the measured ones are large. Against films' etch rates it's 27 kJ/mol (30%) off for Si, Ge and their compounds, and 44 (54%) too low for metals' oxides. It orders only 24 of 35 clear pairs of films rightly, and wrongly makes nitride faster than silica in dilute HF, and Ge slower than Si in H₂O₂.", "The etchant's parts start together, and the cost of bringing them together from a dilute bath is left out."], "members": [{"member": "GeH₂(SiH₃)–SiH₃", "ωB97M-V": 180.8, "PBE0-D3(BJ)": 185.2, "r²SCAN-D4": 186.5, "LC-ωPBE-D3(BJ)": 198.5, "ωB97M-V in C-PCM": 177.7}, {"member": "GeH(SiH₃)(OH)–SiH₃", "ωB97M-V": 147.2, "PBE0-D3(BJ)": 145.6, "r²SCAN-D4": 146.2, "LC-ωPBE-D3(BJ)": 164.4, "ωB97M-V in C-PCM": 137.0}, {"member": "Ge(SiH₃)(OH)₂–SiH₃", "ωB97M-V": 147.7, "PBE0-D3(BJ)": 139.8, "r²SCAN-D4": 135.5, "LC-ωPBE-D3(BJ)": 159.1, "ωB97M-V in C-PCM": 135.1}], "agreement": {"margin": 4.0, "all methods": {"on_each_member's_sign": {"agree": 3, "disagree": 0}, "on_each_pair's_order": {"agree": 2, "disagree": 0, "too_close_to_tell": 1}}, "PBE0-D3(BJ) against ωB97M-V": {"on_each_member's_sign": {"agree": 3, "disagree": 0}, "on_each_pair's_order": {"agree": 2, "disagree": 0, "too_close_to_tell": 1}, "mean_difference": -1.7, "mean_absolute_difference_as_percent_of_the_mean_size": 2.9, "mean_absolute_difference_in_changes_between_members_as_percent_of_their_mean_size": 36.6}, "r²SCAN-D4 against ωB97M-V": {"on_each_member's_sign": {"agree": 3, "disagree": 0}, "on_each_pair's_order": {"agree": 2, "disagree": 0, "too_close_to_tell": 1}, "mean_difference": -2.5, "mean_absolute_difference_as_percent_of_the_mean_size": 4.0, "mean_absolute_difference_in_changes_between_members_as_percent_of_their_mean_size": 53.3}, "LC-ωPBE-D3(BJ) against ωB97M-V": {"on_each_member's_sign": {"agree": 3, "disagree": 0}, "on_each_pair's_order": {"agree": 2, "disagree": 0, "too_close_to_tell": 1}, "mean_difference": 15.4, "mean_absolute_difference_as_percent_of_the_mean_size": 9.7, "mean_absolute_difference_in_changes_between_members_as_percent_of_their_mean_size": 18.7}, "ωB97M-V in C-PCM against ωB97M-V": {"on_each_member's_sign": {"agree": 3, "disagree": 0}, "on_each_pair's_order": {"agree": 2, "disagree": 0, "too_close_to_tell": 1}, "mean_difference": -8.63, "mean_absolute_difference_as_percent_of_the_mean_size": 5.4, "mean_absolute_difference_in_changes_between_members_as_percent_of_their_mean_size": 28.3}}}]}